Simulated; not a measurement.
{"formula": "TcPoF6", "space_group": "C2/m", "property": "magnetic ground state among collinear orders", "method": {"name": "r²SCAN+rVV10", "program": "dft", "known_error": "On insulators without a U in our tests, it told rightly whether a magnet has a net moment or is an antiferromagnet in 124 of 135, missed measured ordered moments by 0.4 μB on average, and gave an order to 9 of 22 that really have none."}, "notes": ["The moments are spins alone, and a site's is that within a sphere whose radius is about 0.4 of its atom's shortest bond. That holds only a third to three quarters of a 4d or 5d ion's spin.", "A label such as F1 counts that element's sites, in the structure's order.", "The values with spin–orbit coupling rest on a further run, with no atom moved and the spins started along c. All the others leave it out.", "Nearly all the compounds of Po from which the hull is built are copies of like elements' compounds, so a missing competing phase is likelier than usual.", "Without a U, the gap in r²SCAN+rVV10 of a compound with moments on an open d shell can be several times too narrow."], "caution": "Some of these results are doubtful; see the notes after them.", "values": {"magnetic_order": "antiferromagnetic", "kind_of_order_is_decided_in_this_method": true, "net_moment_μB_per_formula_unit": 0.0, "site_moments_μB": {"Tc": [1.64, -1.64], "F1": [0.11, -0.11], "F2": [0.04, -0.04]}, "with_spin_orbit": {"sizes_of_spin_moments_μB": {"Tc": 1.64}}, "without_it_on_the_same_k_points": {"sizes_of_spin_moments_μB": {"Tc": 1.64}}, "list_of_orders": [{"order": "the ground state's order (spins opposed in all of the Tc–Tc pairs at 4.96 Å and none at 5.47 Å)", "energy_meV_per_magnetic_atom": -1.4}, {"order": "spins opposed in all of the Tc–Tc pairs at 4.96 Å and all at 5.47 Å", "energy_meV_per_magnetic_atom": -1.3}, {"order": "spins opposed in none of the Tc–Tc pairs at 4.96 Å and half at 5.47 Å", "energy_meV_per_magnetic_atom": -1.2}, {"order": "spins opposed in all of the Tc–Tc pairs at 4.96 Å and half at 5.47 Å", "energy_meV_per_magnetic_atom": -0.8}, {"order": "parallel spins", "energy_meV_per_magnetic_atom": 0}]}, "structure": {"cell": {"a": 9.335, "b": 5.697, "c": 4.959, "beta": 109.62}, "sites": [["Tc", "2a", 0, 0, 0], ["Po", "2d", 0, 0.5, 0.5], ["F", "4i", 0.1398, 0, 0.797], ["F", "8j", 0.1067, 0.2492, 0.2659]], "relaxed_in": "r²SCAN+rVV10", "starting_structure": "a guess, made by putting other elements into another crystal's structure, with its cell estimated from like compounds, by learned potentials and a fit to DFT's volumes"}, "ground_state": {"method": "r²SCAN+rVV10", "program": "dft", "energy_above_hull_meV_per_atom": 130}, "notes_on_the_results": {"notes": ["By their coarse meshes of k-points, the list's energies can be several meV off.", "The crystal's relaxation moved far from the starting structure.", "Spins are opposed in all of the Tc–Tc pairs at 4.96 Å and in none at 5.47 Å. The spins form alternating (001) layers, 4.7 Å apart.", "This is the lowest state found from 11 collinear starts. The list's distances and energies, per Tc, are from rougher runs with fewer k-points, on the structure relaxed from parallel spins. With the two compared states relaxed and with the full k-points, this state lies 1.6 meV per Tc below parallel spins. The list leaves out further states, from +0.1 up."]}}